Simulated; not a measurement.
{"material": "Fm-3m HfO₂(110) on Cmc2₁ Si₂N₂O(110)", "family": "junctions of semiconductors and insulators", "design": {"substrate": "Si2N2O", "film": "HfO2 Fm-3m", "fit": 1}, "method": "One abrupt interface between two stoichiometric slabs in vacuum, at 0 K, with the film strained to the substrate. Indices are on the axes of each space group's standard setting. Each crystal was relaxed beforehand in r²SCAN+rVV10 in VASP. The learned potential PET-MAD ranked its faces and endings, and with D3 chose the arrangement, and but for magnetic metals and some other magnets set the film's thinning and inner displacements and each slab's far face, which DFT holds as they are. r²SCAN+rVV10 in our DFT code (PAW, 480 eV, dipole correction) relaxed up to 6 Å on each side of the interface, and the same atoms of each slab alone, for up to three pairs of endings. The values are those of the pair with the highest work of separation less the cost of its two cuts, which is the potential's less what the bare slabs gain in DFT. Band edges are those of the unstrained bulk crystals in HSE06, plus any spin–orbit shift from r²SCAN in VASP, lined up by the atoms' potentials in each slab's middle, and followed to the interface along any field there.", "check_against_measurements": {"summary": "The valence offsets were compared with published measurements on 103 pairs, whatever face was measured, and the conduction offsets on 40, many of them derived from measured gaps. They were 0.91 and 0.93 eV off (root mean square). Half of the valence offsets were within 0.38 eV, but 19 missed by over 1 eV, and the worst by 3.9 eV. Sorted afterwards, those with a face that is said to be made neutral by a partly filled plane, or with a warning of a field, did no better than predicting no change, and those with a gap of over 6 eV were about 1.2 eV off. The work and the dipole are unchecked. About a fifth of the library was added after this comparison: most of its magnets, ordered alloys and semimetals, every crystal of over 24 atoms, and those with Pr, Nd or a noble gas.", "properties": {"valence offset": {"bar": "missed, with a mean error in a change of 0.92 eV, against a bar of 0.35 and 1.76 for predicting no change", "least_change_taken_as_resolved": "0.95 eV"}, "conduction offset": {"bar": "missed, with a mean error in a change of 0.70 eV, against a bar of 0.35 and 1.42 for predicting no change", "least_change_taken_as_resolved": "0.95 eV"}}}, "known_limit": "Our DFT code often warns that a k-mesh, which is shifted off Γ, lacks the crystal's symmetry. For 107 bulk crystals with that warning, the HSE06 gaps were within 0.1 eV of VASP's. Its effect on the slabs is untested.", "warnings": ["Nothing tests how far the two crystals would react in time, or whether this interface could be grown. Other faces, endings or oxygen contents can give very different values."], "substrate": {"formula": "Si2N2O", "space_group": "Cmc2_1", "lattice_lengths_A": [8.874, 5.489, 4.849], "face": "(110)", "cells_in_the_ending": 1, "outer_planes_before_relaxing": "SiN, O at 0.6 Å, N at 1.2 Å, Si₂ at 1.6 Å", "on_the_relaxed_bare_face": "each element's outermost atom lies at a depth of 0.0 Å for N, 0.4 Å for Si and 0.5 Å for O", "hse06_gap_eV": 6.65, "r2scan_rvv10_gap_without_spin_orbit_coupling_eV": 5.54, "spin_orbit_coupling_included": false, "bare_ionisation_energy_eV": 7.83, "bare_electron_affinity_eV": 1.18}, "film": {"formula": "HfO2", "space_group": "Fm-3m", "lattice_lengths_A": [5.038, 5.038, 5.038], "face": "(110)", "cells_in_the_ending": 1, "outer_planes_before_relaxing": "HfO₂, HfO₂ at 1.8 Å", "on_the_relaxed_bare_face": "each element's outermost atom lies at a depth of 0.0 Å for O and 0.8 Å for Hf", "note": "The lattice lengths are the unstrained crystal's, and the bare levels the strained film's.", "hse06_gap_eV": 5.43, "r2scan_rvv10_gap_without_spin_orbit_coupling_eV": 4.29, "spin_orbit_coupling_included": true, "bare_ionisation_energy_eV": 6.99, "bare_electron_affinity_eV": 1.55}, "fit": "3 cells of HfO₂(110) on 2 of Si₂N₂O(110), with [001] along [001], in 50.6 Å² and 179 atoms; the film is strained by −2.4% and −3.8% in the plane and +2.7% along its normal", "values": {"valence_offset_eV": -0.2, "conduction_offset_eV": -1.42, "work_of_separation_J_per_m2": 2.81, "shortest_distance_across_A": 1.63, "interface_dipole_eV": -1.05, "alignment": "staggered (type II), with the lower conduction edge in HfO₂ and the higher valence edge in Si₂N₂O"}, "standard_errors": {}, "definitions": {"valence_offset_eV": "The film's valence edge less the substrate's.", "conduction_offset_eV": "The film's conduction edge less the substrate's.", "work_of_separation_J_per_m2": "The energy to part the interface into two relaxed slabs, with the film still strained.", "shortest_distance_across_A": "The shortest distance between an atom of the substrate and one of the film.", "interface_dipole_eV": "How far joining raises the film's levels against the substrate's, from where a common vacuum level puts them."}, "search": ["the learned potential PET-MAD, with D3's dispersion, relaxed 32 placings, and has a work of separation of 2.81 J/m² for this one", "Si₂N₂O ends, before relaxing and in one cell of its face, in SiN, O at 0.6 Å, N at 1.2 Å, Si₂ at 1.6 Å", "HfO₂ ends, before relaxing and in one cell of its face, in HfO₂, HfO₂ at 1.8 Å"], "other_endings": [], "bonding": "shortest distance across 1.63 Å (O–Si, the film's atom first); contacts within 1.17 times their covalent radii and 0.7 Å of both atoms' shortest: O–Si 4.0 per nm² at 1.63–1.64 Å, Hf–N 4.0 per nm² at 2.22–2.27 Å, Hf–O 2.0 per nm² at 2.55 Å", "structure": {"cell_A": [[4.849, 0.0, 0.0], [0.0, 10.435, 0.0], [0.0, 0.0, 50.4]], "symbols": "N Si O N Si Si N O Si N N Si O N Si Si N O Si N N Si O N Si Si N O Si N N Si O N Si Si N O Si N N Si O N Si Si N O Si N N Si O N Si Si N O Si N N Si O N Si Si N O Si N N Si O N Si Si N O Si N Hf O O Hf O O Hf O O Hf O O Hf O O Hf O O Hf O O Hf O O Hf O O Hf O O Hf O O Hf O O Hf O O Hf O O Hf O O Hf O O Hf O O Hf O O Hf O O Hf O O Hf O O Hf O O Hf O O Hf O O Hf O O Hf O O Hf O O Hf O O Hf O O Hf O O Hf O O Hf O O Hf O O", "substrate_atoms": 80, "positions_from_the_learned_potential_A": [[0.73, 2.26, 6.52], [2.23, 2.62, 6.93], [2.81, 4.1, 7.04], [3.18, 1.46, 7.67], [0.03, 1.68, 7.92], [2.43, 5.22, 8.2], [0.75, 0.19, 8.48], [0.22, 2.77, 9.15], [4.85, 4.31, 9.6], [3.17, 4.71, 9.66], [0.75, 4.51, 11.14], [2.42, 4.88, 11.2], [2.68, 1.17, 11.73], [3.17, 3.77, 12.29], [4.85, 4.01, 12.61], [2.42, 2.33, 12.85], [0.75, 2.56, 13.16], [0.25, 5.16, 13.72], [4.85, 1.45, 14.26], [3.17, 1.84, 14.32], [0.75, 1.61, 15.8], [2.42, 1.99, 15.87], [2.68, 3.5, 16.4], [3.17, 0.89, 16.96], [4.85, 1.12, 17.28], [2.42, 4.66, 17.52], [0.75, 4.89, 17.83], [0.25, 2.27, 18.39], [4.85, 3.78, 18.93], [3.18, 4.15, 18.97], [0.76, 3.93, 20.45], [2.42, 4.37, 20.5], [2.67, 0.69, 21.01], [3.19, 3.3, 21.64], [0.02, 3.49, 21.95], [2.46, 1.82, 22.17], [0.77, 2.03, 22.5], [0.41, 4.67, 22.99], [4.83, 0.94, 23.58], [3.19, 1.32, 23.61], [0.73, 7.48, 6.52], [2.23, 7.84, 6.93], [2.81, 9.32, 7.04], [3.18, 6.68, 7.67], [0.03, 6.9, 7.92], [2.43, 0.01, 8.2], [0.75, 5.41, 8.48], [0.22, 7.99, 9.15], [4.85, 9.53, 9.6], [3.17, 9.93, 9.66], [0.75, 9.72, 11.14], [2.42, 10.1, 11.2], [2.68, 6.39, 11.73], [3.17, 8.99, 12.29], [4.85, 9.22, 12.61], [2.42, 7.55, 12.85], [0.75, 7.78, 13.16], [0.25, 10.38, 13.72], [4.85, 6.67, 14.26], [3.17, 7.06, 14.32], [0.75, 6.82, 15.8], [2.42, 7.21, 15.87], [2.68, 8.72, 16.4], [3.17, 6.1, 16.96], [4.85, 6.34, 17.28], [2.42, 9.88, 17.52], [0.75, 10.11, 17.83], [0.25, 7.49, 18.39], [4.84, 9.0, 18.93], [3.16, 9.38, 19.0], [0.73, 9.22, 20.48], [2.42, 9.59, 20.55], [2.61, 5.94, 20.86], [3.14, 8.51, 21.71], [4.84, 8.68, 21.94], [2.4, 6.94, 22.13], [0.72, 7.24, 22.42], [0.37, 9.76, 23.18], [4.78, 6.14, 23.5], [3.1, 6.27, 23.5], [2.2, 5.59, 43.63], [3.41, 3.85, 43.87], [1.01, 3.85, 43.88], [4.63, 3.85, 42.16], [1.0, 5.59, 42.0], [3.4, 2.12, 42.0], [2.22, 2.12, 40.11], [3.46, 3.86, 40.18], [1.0, 3.86, 40.18], [4.64, 3.86, 38.35], [1.02, 2.12, 38.35], [3.41, 5.6, 38.35], [2.21, 2.12, 36.52], [3.45, 3.86, 36.52], [0.98, 3.86, 36.52], [4.64, 3.86, 34.69], [1.02, 2.12, 34.69], [3.41, 2.12, 34.69], [2.21, 2.12, 32.86], [3.45, 3.86, 32.86], [0.98, 3.86, 32.86], [4.64, 3.86, 31.03], [1.02, 2.12, 31.03], [3.41, 2.12, 31.03], [2.19, 2.17, 29.19], [3.3, 3.86, 29.25], [0.83, 3.85, 29.11], [4.81, 3.88, 27.1], [1.17, 1.99, 27.34], [3.57, 2.21, 27.27], [2.42, 2.18, 25.55], [3.59, 3.86, 25.32], [1.21, 3.82, 25.55], [2.2, 9.07, 43.63], [3.41, 7.33, 43.87], [1.01, 7.33, 43.88], [4.63, 7.33, 42.16], [1.0, 9.07, 42.0], [3.4, 5.59, 42.0], [2.22, 5.6, 40.11], [3.46, 7.33, 40.18], [1.0, 7.33, 40.18], [4.64, 7.33, 38.35], [1.02, 5.59, 38.35], [3.41, 9.07, 38.35], [2.21, 5.6, 36.52], [3.45, 7.33, 36.52], [0.98, 7.33, 36.52], [4.64, 7.33, 34.69], [1.02, 5.59, 34.69], [3.41, 5.6, 34.69], [2.21, 5.6, 32.86], [3.45, 7.33, 32.86], [0.98, 7.33, 32.86], [4.64, 7.33, 31.03], [1.02, 5.59, 31.03], [3.41, 5.6, 31.03], [2.17, 5.55, 29.18], [3.43, 7.16, 29.21], [0.95, 7.51, 29.08], [4.53, 7.33, 27.34], [1.14, 5.72, 27.32], [3.52, 5.52, 27.25], [2.38, 5.55, 25.49], [3.0, 7.64, 25.8], [0.54, 6.5, 24.97], [2.2, 2.12, 43.63], [3.41, 0.38, 43.87], [1.01, 0.38, 43.88], [4.63, 0.38, 42.16], [1.0, 2.12, 42.0], [3.4, 9.07, 42.0], [2.22, 9.07, 40.11], [3.46, 0.38, 40.18], [1.0, 0.38, 40.18], [4.64, 0.38, 38.35], [1.02, 9.07, 38.35], [3.41, 2.12, 38.35], [2.21, 9.07, 36.52], [3.45, 0.38, 36.52], [0.98, 0.38, 36.52], [4.64, 0.38, 34.69], [1.02, 9.07, 34.69], [3.41, 9.07, 34.69], [2.21, 9.07, 32.86], [3.45, 0.38, 32.86], [0.98, 0.38, 32.86], [4.64, 0.38, 31.03], [1.02, 9.07, 31.03], [3.41, 9.07, 31.03], [2.29, 9.06, 29.31], [3.44, 0.55, 29.21], [0.97, 0.2, 29.1], [4.58, 0.38, 27.39], [0.8, 9.06, 26.6], [3.61, 9.07, 27.83], [2.0, 9.18, 25.11], [3.08, 0.12, 25.9], [0.7, 0.91, 25.05]], "relaxed_positions_A": [[0.73, 2.26, 6.52], [2.23, 2.62, 6.93], [2.81, 4.1, 7.04], [3.18, 1.46, 7.67], [0.03, 1.68, 7.92], [2.43, 5.22, 8.2], [0.75, 0.19, 8.48], [0.22, 2.77, 9.15], [4.85, 4.31, 9.6], [3.17, 4.71, 9.66], [0.75, 4.51, 11.14], [2.42, 4.88, 11.2], [2.68, 1.17, 11.73], [3.17, 3.77, 12.29], [4.85, 4.01, 12.61], [2.42, 2.33, 12.85], [0.75, 2.56, 13.16], [0.25, 5.16, 13.72], [4.85, 1.45, 14.26], [3.17, 1.84, 14.32], [0.75, 1.61, 15.8], [2.42, 1.99, 15.87], [2.68, 3.5, 16.4], [3.17, 0.89, 16.96], [4.85, 1.12, 17.28], [2.42, 4.66, 17.52], [0.75, 4.89, 17.83], [0.25, 2.27, 18.39], [4.85, 3.78, 18.92], [3.18, 4.15, 18.98], [0.76, 3.93, 20.46], [2.42, 4.37, 20.51], [2.66, 0.7, 21.0], [3.18, 3.31, 21.66], [0.02, 3.5, 21.95], [2.44, 1.82, 22.17], [0.76, 2.03, 22.52], [0.42, 4.67, 23.0], [4.82, 0.94, 23.59], [3.16, 1.28, 23.61], [0.73, 7.48, 6.52], [2.23, 7.84, 6.93], [2.81, 9.32, 7.04], [3.18, 6.68, 7.67], [0.03, 6.9, 7.92], [2.43, 0.01, 8.2], [0.75, 5.41, 8.48], [0.22, 7.99, 9.15], [4.85, 9.53, 9.6], [3.17, 9.93, 9.66], [0.75, 9.72, 11.14], [2.42, 10.1, 11.2], [2.68, 6.39, 11.73], [3.17, 8.99, 12.29], [4.85, 9.22, 12.61], [2.42, 7.55, 12.85], [0.75, 7.78, 13.16], [0.25, 10.38, 13.72], [4.85, 6.67, 14.26], [3.17, 7.06, 14.32], [0.75, 6.82, 15.8], [2.42, 7.21, 15.87], [2.68, 8.72, 16.4], [3.17, 6.1, 16.96], [4.85, 6.34, 17.28], [2.42, 9.88, 17.52], [0.75, 10.11, 17.83], [0.25, 7.49, 18.39], [4.84, 9.0, 18.92], [3.16, 9.38, 19.01], [0.72, 9.22, 20.48], [2.41, 9.6, 20.54], [2.6, 5.95, 20.86], [3.13, 8.52, 21.73], [4.83, 8.69, 21.94], [2.39, 6.95, 22.13], [0.71, 7.25, 22.43], [0.38, 9.77, 23.19], [4.76, 6.14, 23.51], [3.09, 6.28, 23.51], [2.23, 5.6, 43.61], [3.43, 3.86, 43.86], [1.03, 3.86, 43.87], [4.65, 3.86, 42.14], [1.02, 5.6, 41.98], [3.42, 2.13, 41.98], [2.24, 2.13, 40.1], [3.48, 3.87, 40.16], [1.02, 3.87, 40.16], [4.66, 3.87, 38.33], [1.04, 2.13, 38.33], [3.43, 5.6, 38.33], [2.23, 2.13, 36.5], [3.47, 3.87, 36.5], [1.0, 3.87, 36.5], [4.66, 3.87, 34.67], [1.04, 2.13, 34.67], [3.43, 2.13, 34.67], [2.23, 2.13, 32.84], [3.47, 3.87, 32.84], [1.0, 3.87, 32.84], [4.66, 3.87, 31.01], [1.04, 2.13, 31.01], [3.43, 2.13, 31.01], [2.2, 2.18, 29.16], [3.32, 3.88, 29.22], [0.85, 3.86, 29.1], [4.8, 3.89, 27.11], [1.17, 2.0, 27.33], [3.57, 2.22, 27.26], [2.42, 2.2, 25.55], [3.59, 3.87, 25.31], [1.2, 3.83, 25.56], [2.23, 9.08, 43.61], [3.43, 7.34, 43.86], [1.03, 7.34, 43.87], [4.65, 7.34, 42.14], [1.02, 9.08, 41.98], [3.42, 5.6, 41.98], [2.24, 5.61, 40.1], [3.48, 7.34, 40.16], [1.02, 7.34, 40.16], [4.66, 7.34, 38.33], [1.04, 5.6, 38.33], [3.43, 9.08, 38.33], [2.23, 5.6, 36.5], [3.47, 7.34, 36.5], [1.0, 7.34, 36.5], [4.66, 7.34, 34.67], [1.04, 5.6, 34.67], [3.43, 5.6, 34.67], [2.23, 5.6, 32.84], [3.47, 7.34, 32.84], [1.0, 7.34, 32.84], [4.66, 7.34, 31.01], [1.04, 5.6, 31.01], [3.43, 5.6, 31.01], [2.18, 5.57, 29.15], [3.44, 7.17, 29.2], [0.96, 7.52, 29.07], [4.54, 7.34, 27.3], [1.13, 5.74, 27.32], [3.51, 5.54, 27.23], [2.37, 5.56, 25.48], [2.99, 7.67, 25.79], [0.51, 6.48, 24.99], [2.23, 2.13, 43.61], [3.43, 0.38, 43.86], [1.03, 0.39, 43.87], [4.65, 0.39, 42.14], [1.02, 2.13, 41.98], [3.42, 9.08, 41.98], [2.24, 9.08, 40.1], [3.48, 0.39, 40.16], [1.02, 0.39, 40.16], [4.66, 0.39, 38.33], [1.04, 9.08, 38.33], [3.43, 2.13, 38.33], [2.23, 9.08, 36.5], [3.47, 0.39, 36.5], [1.0, 0.39, 36.5], [4.66, 0.39, 34.67], [1.04, 9.08, 34.67], [3.43, 9.08, 34.67], [2.23, 9.08, 32.84], [3.47, 0.39, 32.84], [1.0, 0.39, 32.84], [4.66, 0.39, 31.01], [1.04, 9.08, 31.01], [3.43, 9.08, 31.01], [2.3, 9.07, 29.28], [3.46, 0.55, 29.2], [0.99, 0.22, 29.09], [4.6, 0.39, 27.36], [0.81, 9.07, 26.57], [3.65, 9.08, 27.84], [2.0, 9.22, 25.08], [3.07, 0.13, 25.93], [0.68, 0.92, 25.07]], "largest_force_eV_per_A": 0.019}, "notes_on_the_results": {"warnings": ["In the slab of HfO₂, the elements' potentials have shifted from the bulk's by amounts that differ by 0.36 eV, and their mean places its edges."]}, "run_times": ["structure search with the learned potential PET-MAD and D3 (179 atoms): 528 s on 16 vCPUs (AMD EPYC).", "r²SCAN+rVV10 potentials and edges of a bulk crystal in our DFT code, 2 runs (3 to 10 atoms): 7 to 12 s each on 16 vCPUs (AMD EPYC, Intel Xeon).", "HSE06 band edges of a bulk crystal in our DFT code, 2 runs (3 to 10 atoms): 7 to 8 s each on 16 vCPUs (AMD EPYC, Intel Xeon).", "r²SCAN+rVV10 relaxation of a slab in our DFT code, 3 runs (80 to 179 atoms): 60 to 637 s each on 16 vCPUs (AMD EPYC, Intel Xeon).", "r²SCAN+rVV10 single point of a slab in our DFT code, 3 runs (80 to 179 atoms): 30 to 268 s each on 16 vCPUs (AMD EPYC)."]}